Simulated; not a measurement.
{"what": "One H atom of 5 eV hits Si(100)-(2×1), with one H on each dimer atom, along the normal, as an ion from a plasma would", "aimed_at": "point 1 of an evenly scattered sequence", "series": "Other records change one of the energy, the projectile, the angle, the aim and the surface.", "method": "Born–Oppenheimer dynamics on r²SCAN forces from plane-wave PAW DFT in VASP, at a cutoff of 400 eV, with the PAW files Si_GW and H_GW, the Γ point, Gaussian smearing of 0.08 eV and no dipole correction. Our script moved the atoms by velocity Verlet, with a varying time step. The slab was relaxed in r²SCAN, to forces of 0.04 eV/Å, and starts at rest, with no thermal or zero-point motion. The H arrives as a neutral atom with 5 eV far from the surface, and stands for an ion that has been neutralised on its way in. It starts spin-polarised, and the total spin is free to change. The atoms at the slab's back are on weak springs, with friction and a mass of at least 16 daltons, so that they take up the shock as a deep solid would. Atoms over 6.1 Å to the side of the first contact have a weaker friction, which takes up what would have spread sideways, unless the projectile has touched them or they're off their sites. Spin-polarised states are tried as atoms come loose. They're also tried every 70 steps while a bond is broken. If a trial's state is lower, and the atom or group that gains the moment is loose, that gets the difference back as motion, having been pulled back by too high a state. Otherwise the difference is lost. Whatever comes clear of the slab is taken out of the cell, and its energy is corrected for the rest of its way by calculating it and the slab apart. The run ends 60 fs after the last atom had 1 eV or was on its way out, or at a limit of time or steps. It goes on for up to 510 fs after the hardest collision while a halogen, or a projectile heavier than He, is driven in and most of the energy is potential, since it may then rebound. If a bond has changed, an atom other than H is over 2 Å from its place, or the slab has gained or lost an atom, it's then relaxed with its back held, which is a sudden quench.", "surface": "The slab was cut from the bulk crystal, with 7 atomic layers and an H-capped back. The lowest 2 layers and their H are held. This is the flat monohydride, whereas a wafer that was last cleaned in HF is rougher and richer in H. For this impact it was repeated sideways, to 2 times the area and thickened by 2.7 Å of its crystal. The cell is Si₁₄₄H₄₈, over 236 Å², and 13.1 Å thick. Here only 64 atoms count as its back, and the rest are free.", "known_errors": "This is one trajectory, and no yield or mean. The first collision changes smoothly with the aim and the energy, but what leaves and what damage stays can change wholly with a shift of a few tenths of an Å, as a real surface's vibrations would bring. The surface is undamaged, where one under a plasma is soon disordered. The electrons stay in their ground state, so an ion's neutralisation energy and any heating of the electrons are left out. Along the part of its path that lies no more than 1 Å outside the slab, Lindhard and Scharff's formula puts the projectile's loss to them at 0.8 eV (15% of its energy), which is only a rough guide for so slow an atom. The usual cells' sizes and frictions were tested with the learned potential NEP89 and a ZBL repulsion, on 780 impacts of Ar at 25 to 75 eV on 13 surfaces, against cells of about 800 to 1,500 atoms, which for the amorphous ones were wider but no deeper. The projectile's fate was the same in 97%, and the energy that it kept differed by a mean 0.4% of the impact's. Where either cell lost an atom off its top, both lost as many in about 70%. The counts of broken bonds differed by 28% of their mean. This sort of impact hasn't been checked against measurements.", "depths": "Depths count down from the host's top, which is the highest atom of its own elements in the slab at rest, outside any loose molecule, and are negative above that. Bonds are judged by distance.", "first_atoms_near_the_line_of_flight_in_r²SCAN": [{"atom": "Si", "depth_Å": 1.22, "off_the_line_by_Å": 1.92, "bonded_to": "4 Si", "its_shortest_bond_Å": 2.35}, {"atom": "Si", "depth_Å": 2.45, "off_the_line_by_Å": 0.14, "bonded_to": "4 Si", "its_shortest_bond_Å": 2.38}, {"atom": "Si", "depth_Å": 3.84, "off_the_line_by_Å": 1.84, "bonded_to": "4 Si", "its_shortest_bond_Å": 2.37}, {"atom": "Si", "depth_Å": 6.65, "off_the_line_by_Å": 1.81, "bonded_to": "4 Si", "its_shortest_bond_Å": 2.34}], "outcome_in_r²SCAN": "The H is reflected, and keeps 4.09 eV (81.7% of its energy). Nothing else leaves within 96 fs. No bond is left broken or new.", "the_trajectory_in_r²SCAN": {"fs": 96, "steps": 162, "the_projectile's_greatest_depth_Å": 1.47, "its_closest_approaches_Å": {"H": 1.37, "Si": 1.01}, "what_came_clear": [{"what": "H", "through": "the top", "clear_after_fs": 37, "kinetic_energy_far_away_eV": 4.09, "degrees_from_the_normal": 23, "turned_by_degrees": 157, "cost_of_the_rest_of_its_way_when_taken_out_eV": 0.01}], "greatest_kinetic_energy_of_one_of_the_slab's_atoms_eV": {"Si": {"in_the_trajectory": 0.69, "from_a_head-on_collision_of_two_free_atoms": 0.67}, "H": {"in_the_trajectory": 0.05, "from_a_head-on_collision_of_two_free_atoms": 5.0}}, "where_the_energy_is_at_the_end_eV": {"the_motion_of_all_that_left": 4.09, "the_motion_of_all_that_stayed": 0.43, "potential_energy": 0.39, "taken_up_by_friction": 0.01, "lost_by_the_total's_error": 0.08}, "some_steps": {"columns": ["fs", "the projectile's depth, Å", "its kinetic energy, eV", "its nearest atom, Å", "the slab's kinetic energy, eV", "the potential energy, eV"], "rows": [[0.3, -2.36, 5.05, "H 2.88", 0.0, -0.05], [2.3, -1.73, 5.08, "H 2.73", 0.0, -0.08], [4.3, -1.1, 5.13, "H 2.73", 0.0, -0.14], [6.3, -0.47, 5.22, "Si 2.56", 0.0, -0.23], [8.3, 0.16, 5.36, "Si 2.19", 0.0, -0.39], [10.3, 0.79, 5.37, "Si 1.66", 0.0, -0.41], [12.9, 1.46, 0.34, "Si 1.02", 0.13, 4.52], [13.2, 1.47, 0.19, "Si 1.01", 0.23, 4.58], [18.0, 0.33, 4.84, "Si 1.74", 0.69, -0.57], [24.4, -1.37, 4.1, "H 1.46", 0.47, 0.36], [31.1, -3.1, 4.15, "H 1.86", 0.25, 0.52], [35.6, -4.26, 4.1, "H 2.91", 0.26, 0.57], [76.6, null, null, null, 0.33, 0.5]]}}, "the_hardest_collision": {"about": "The step with the greatest force on the projectile, before anything had left. Its potential energy counts from the slab at rest and the projectile far away, and is a single point in each method on r²SCAN's structures. ", "fs": 13.2, "depth_Å": 1.47, "nearest_atom": "Si", "distance_Å": 1.01, "r²SCAN_force_eV_per_Å": 25.9, "the_projectile's_kinetic_energy_eV": 0.19, "potential_energy_eV": {"r²SCAN": 4.58, "r²SCAN+rVV10": 4.55, "PBEsol": 4.41, "RPBE": 4.75}, "the_methods'_spread": "0.34 eV, which is 7% of the impact's energy"}, "starting_structure": {"about": "36 atoms at and beneath the first contact, relaxed in r²SCAN. All places are in Cartesian Å, with x and y from the aim, and z from the host's top. The line of flight crosses x = y = 0 at z = 3.39.", "cell": [[10.872, 10.872, 0.0], [-10.872, 10.872, 0.0], [0.0, 0.0, 27.1]], "r²SCAN_gap_on_these_k-points_eV": 1.33, "atoms": ["H 2.71 -0.12 1.39", "H -0.01 -2.83 1.39", "H -0.27 2.87 1.40", "H -2.99 0.15 1.40", "Si -0.65 3.24 0.00", "Si -3.37 0.52 0.00", "Si 4.79 -2.19 0.00", "Si 2.07 -4.91 0.00", "Si 3.08 -0.49 -0.01", "Si 0.37 -3.21 -0.01", "Si -2.35 4.94 -0.01", "Si -5.07 2.23 -0.01", "Si -1.58 1.45 -1.21", "Si 1.14 4.17 -1.21", "Si -4.29 -1.27 -1.21", "Si 3.86 -3.98 -1.21", "Si 1.30 -1.42 -1.22", "Si 4.01 1.30 -1.22", "Si -1.42 -4.14 -1.22", "Si -0.14 0.02 -2.45", "Si 2.58 2.73 -2.45", "Si -2.86 -2.70 -2.45", "Si 2.58 -2.71 -2.71", "Si -2.85 2.73 -2.71", "Si 5.30 0.01 -2.71", "Si -0.14 -5.43 -2.71", "Si 1.22 1.37 -3.84", "Si -1.50 -1.35 -3.84", "Si 3.94 -1.35 -4.03", "Si 1.22 -4.07 -4.03", "Si -1.49 4.09 -4.03", "Si -4.21 1.37 -4.03", "Si 2.55 0.04 -5.29", "Si -0.16 -2.68 -5.29", "Si -0.11 2.70 -5.30", "Si -2.82 -0.02 -5.30"]}, "run_times": ["r²SCAN relaxation in VASP (192 atoms): 1,666 s on 32 vCPUs (AMD EPYC).", "single points of a free atom or molecule in VASP, in several spin states (r²SCAN) (1 atoms): 30 s on 16 vCPUs (AMD EPYC).", "a leg of a r²SCAN trajectory in VASP, 3 runs (193 atoms): 2,143 to 7,406 s each on 32 vCPUs (AMD EPYC).", "single points in VASP (r²SCAN, r²SCAN+rVV10, PBEsol, RPBE), 2 runs (192 to 193 atoms): 317 to 715 s each on 32 vCPUs (AMD EPYC).", "single points of a free atom or molecule in VASP, in several spin states (r²SCAN, r²SCAN+rVV10, PBEsol, RPBE) (1 atoms): 65 s on 16 vCPUs (AMD EPYC).", "r²SCAN single point in VASP, with Bader's charges by critic2 (192 atoms): 299 s on 32 vCPUs (Intel Xeon)."]}